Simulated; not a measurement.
{"material": "Cmcm V₂B₃(010) on Cmce Ta₃I₇(001)", "family": "metals on semiconductors and insulators", "design": {"substrate": "Ta3I7", "film": "V2B3", "fit": 1}, "method": "One abrupt interface between two stoichiometric slabs in vacuum, at 0 K, with the film strained to the substrate. Indices are on the axes of each space group's standard setting. Each crystal was relaxed beforehand in r²SCAN+rVV10 in VASP. The learned potential PET-MAD ranked its faces and endings, and with D3 chose the arrangement, and but for magnetic metals and some other magnets set the film's thinning and inner displacements and each slab's far face, which DFT holds as they are. r²SCAN+rVV10 in our DFT code (PAW, 480 eV, dipole correction) relaxed up to 6 Å on each side of the interface, and the same atoms of each slab alone, for up to three pairs of endings. The values are those of the pair with the highest work of separation less the cost of its two cuts, which is the potential's less what the bare slabs gain in DFT. Band edges are those of the unstrained bulk crystals in HSE06, plus any spin–orbit shift from r²SCAN in VASP, lined up by the atoms' potentials in each slab's middle, and followed to the interface along any field there.", "check_against_measurements": {"summary": "The barriers were compared with published measurements on 249 pairs, whatever face was measured and with a pair's two barriers related by its measured gap, and were 0.45 eV off for electrons and 0.53 for holes (root mean square), with the largest misses on wide gaps. Their differences between two substrates under one metal beat predicting none, though for electrons only narrowly without the gaps of over 5 eV, but those between two metals on one substrate didn't: they were 0.44 eV off against 0.38, though 70% of those measured at 0.2 eV or more had the right sign. The works were compared with those of 62 pairs, mostly from liquid drops on ceramics or glass and then raised by 28% (the median by which the solid metals' calculated surface energies exceed their liquids' measured surface tensions), and were 0.76 J/m² too high on average, most of all on nitrides, SiC and diamond, and their differences were worse than predicting none (1.04 against 0.54 J/m²). The dipole is unchecked. Where two metals' barriers were calculated to differ by 0.65 eV or more, the measured difference was typically a third of that, so a ranking of metals is the calculation's, and may not hold in real contacts. The 25 electron barriers that were calculated at 0.6 eV or less, with 1.5 eV or more for holes, were 0.5 eV too low on average. About a fifth of the library was added after this comparison: most of its magnets, ordered alloys and semimetals, every crystal of over 24 atoms, and those with Pr, Nd or a noble gas. Eleven electron barriers with those metals, seven of them Cr's, were then 0.77 eV off, or 0.43 without Cr on BN, which was 2.2 eV too low. Three more were stopped unfinished.", "properties": {"electron barrier": {"bar": "missed, with an error in a change of substrate of 0.63 eV, against a bar of 0.40 and 1.31 for predicting no change", "least_change_taken_as_resolved": "0.65 eV"}, "hole barrier": {"bar": "missed, with an error in a change of substrate of 0.80 eV, against a bar of 0.40 and 1.71 for predicting no change", "least_change_taken_as_resolved": "0.8 eV"}}, "failed": {"a barrier's change between two metals on one substrate": "an error of 0.44 eV, against a bar of 0.40 and 0.38 for predicting no change", "work of separation": "an error in a change of 1.04 J/m², against a bar of 0.45 and 0.54 for predicting no change"}}, "known_limit": "Against measurements of liquid metals on crystals with a gap, this method's works of separation did worse than predicting no change. They are those of ideal, clean faces, and can be many times the measured ones, above all on diamond, SiC and nitrides.", "warnings": ["Only those faces of Ta₃I₇ that have small cells were tried, so it may have one of lower energy.", "Nothing tests how far the two crystals would react in time, or whether this interface could be grown. Other faces, endings or oxygen contents can give very different values."], "caution": "Some of these results are doubtful; see the notes after them.", "substrate": {"formula": "Ta3I7", "space_group": "Cmce", "lattice_lengths_A": [15.132, 14.595, 12.597], "face": "(001)", "cells_in_the_ending": 1, "outer_planes_before_relaxing": "I₂, I₂ at 0.3 Å, Ta₂ at 2.0 Å, Ta at 2.4 Å (the cut goes through a plane of I₅, and leaves it partly filled, with I₂)", "on_the_relaxed_bare_face": "each element's outermost atom lies at a depth of 0.0 Å for I and 2.0 Å for Ta", "hse06_gap_eV": 1.24, "r2scan_rvv10_gap_without_spin_orbit_coupling_eV": 0.93, "spin_orbit_coupling_included": true, "bare_ionisation_energy_eV": 5.57, "bare_electron_affinity_eV": 4.33}, "film": {"formula": "V2B3", "space_group": "Cmcm", "lattice_lengths_A": [3.02, 18.328, 2.968], "face": "(010)", "cells_in_the_ending": 1, "outer_planes_before_relaxing": "V, B at 0.7 Å, B at 1.6 Å, V at 2.5 Å", "on_the_relaxed_bare_face": "each element's outermost atom lies at a depth of 0.0 Å for V and 0.6 Å for B", "note": "The lattice lengths are the unstrained crystal's, and the bare levels the strained film's.", "bare_work_function_eV": 4.25}, "fit": "13 cells of V₂B₃(010) on 1 of Ta₃I₇(001), with [302] along [1-10], in 110.4 Å² and 340 atoms; the film is strained by −1.6% and −3.7% in the plane and +1.0% along its normal", "values": {"electron_barrier_eV": 0.51, "hole_barrier_eV": 0.74, "work_of_separation_J_per_m2": 0.78, "shortest_distance_across_A": 2.65, "interface_dipole_eV": -0.58}, "standard_errors": {}, "definitions": {"electron_barrier_eV": "The substrate's conduction edge less the Fermi level.", "hole_barrier_eV": "The Fermi level less the substrate's valence edge.", "work_of_separation_J_per_m2": "The energy to part the interface into two relaxed slabs, with the film still strained.", "shortest_distance_across_A": "The shortest distance between an atom of the substrate and one of the film.", "interface_dipole_eV": "How far joining raises the film's levels against the substrate's, from where a common vacuum level puts them."}, "search": ["the learned potential PET-MAD, with D3's dispersion, relaxed 32 placings, and has a work of separation of 1.03 J/m² for this one", "Ta₃I₇ ends, before relaxing and in one cell of its face, in I₂, I₂ at 0.3 Å, Ta₂ at 2.0 Å, Ta at 2.4 Å (the cut goes through a plane of I₅, and leaves it partly filled, with I₂)", "V₂B₃ ends, before relaxing and in one cell of its face, in V, B at 0.7 Å, B at 1.6 Å, V at 2.5 Å"], "other_endings": [], "bonding": "shortest distance across 2.65 Å (V–I, the film's atom first); contacts within 1.17 times their covalent radii and 0.7 Å of both atoms' shortest: V–I 8.2 per nm² at 2.65–3.35 Å", "structure": {"cell_A": [[10.512, 0.0, 0.0], [0.38, 10.505, 0.0], [0.0, 0.0, 60.48]], "symbols": "I I I I Ta Ta Ta I I I I I I Ta Ta Ta I I I I I I I I Ta Ta Ta I I I I I I Ta Ta Ta I I I I I I I I Ta Ta Ta I I I I I I Ta Ta Ta I I I I I I I I Ta Ta Ta I I I I I I Ta Ta Ta I I I I V B B V B B V B B V V B B V B B V B B V V B B V B B V B B V V B B V B B V B B V V B B V B B V B B V V B B V B B V B B V V B B V B B V B B V V B B V B B V B B V V B B V B B V B B V V B B V B B V B B V V B B V B B V B B V V B B V B B V B B V V B B V B B V B B V V B B V B B V B B V V B B V B B V B B V V B B V B B V B B V V B B V B B V B B V V B B V B B V B B V V B B V B B V B B V V B B V B B V B B V V B B V B B V B B V V B B V B B V B B V V B B V B B V B B V V B B V B B V B B V V B B V B B V B B V V B B V B B V B B V", "substrate_atoms": 80, "positions_from_the_learned_potential_A": [[1.86, 9.15, 7.92], [9.62, 6.6, 8.11], [0.45, 2.34, 8.25], [8.55, 10.26, 8.24], [10.33, 8.82, 9.91], [1.57, 0.48, 10.01], [9.44, 1.11, 10.35], [1.39, 6.82, 11.1], [4.07, 9.45, 11.01], [8.09, 7.81, 11.26], [2.85, 2.67, 11.21], [9.53, 3.7, 11.45], [6.85, 1.13, 11.48], [1.44, 9.4, 12.19], [0.56, 1.66, 12.61], [9.22, 9.99, 12.6], [4.08, 6.67, 14.22], [10.53, 8.2, 14.3], [2.31, 0.28, 14.3], [1.29, 4.11, 14.42], [6.74, 9.36, 14.42], [5.09, 2.95, 14.55], [7.76, 5.53, 14.55], [9.14, 1.42, 14.63], [6.01, 6.9, 16.25], [3.78, 4.75, 16.25], [6.51, 4.15, 16.65], [4.47, 8.95, 17.4], [1.78, 6.36, 17.4], [8.25, 7.95, 17.57], [2.65, 2.55, 17.57], [6.42, 1.55, 17.75], [9.11, 4.14, 17.75], [4.38, 6.36, 18.49], [4.88, 3.61, 18.9], [7.11, 5.76, 18.9], [1.75, 9.08, 20.52], [5.81, 7.55, 20.6], [3.13, 4.98, 20.6], [9.6, 6.4, 20.72], [4.15, 1.14, 20.72], [0.36, 2.3, 20.84], [8.58, 10.23, 20.84], [6.82, 3.83, 20.92], [10.33, 8.86, 22.55], [1.66, 0.51, 22.55], [9.45, 1.1, 22.95], [1.36, 6.81, 23.7], [4.04, 9.39, 23.7], [8.09, 7.8, 23.87], [2.8, 2.7, 23.87], [9.53, 3.7, 24.05], [6.85, 1.11, 24.05], [1.44, 9.4, 24.79], [0.57, 1.64, 25.2], [9.23, 10.0, 25.2], [4.08, 6.67, 26.82], [10.53, 8.2, 26.9], [2.31, 0.28, 26.9], [1.29, 4.11, 27.02], [6.74, 9.36, 27.02], [5.09, 2.95, 27.14], [7.76, 5.53, 27.14], [9.14, 1.42, 27.22], [6.02, 6.92, 28.83], [3.74, 4.75, 28.83], [6.5, 4.14, 29.23], [4.47, 8.97, 30.1], [1.73, 6.4, 30.0], [8.29, 7.96, 30.3], [2.62, 2.49, 30.24], [6.39, 1.51, 30.39], [9.13, 4.17, 30.4], [4.4, 6.3, 30.96], [4.9, 3.67, 31.38], [7.01, 5.71, 31.37], [6.15, 7.55, 33.44], [2.99, 4.89, 33.22], [3.81, 0.67, 33.8], [6.96, 3.69, 33.4], [4.78, 4.69, 52.56], [5.26, 6.71, 52.03], [3.54, 3.89, 51.05], [4.02, 5.91, 50.13], [3.54, 3.89, 49.31], [5.26, 6.72, 48.43], [4.78, 4.7, 47.57], [2.78, 5.1, 46.7], [3.54, 3.89, 45.75], [4.02, 5.91, 45.07], [3.54, 3.89, 43.42], [4.02, 5.91, 42.75], [4.78, 4.7, 41.8], [2.78, 5.1, 40.93], [4.78, 4.7, 40.08], [4.02, 5.91, 39.2], [6.03, 5.5, 38.36], [4.02, 5.92, 37.46], [4.78, 4.68, 36.51], [5.29, 6.7, 35.9], [2.3, 3.08, 52.56], [2.78, 5.1, 52.03], [1.06, 2.27, 51.05], [1.54, 4.29, 50.13], [1.06, 2.27, 49.31], [2.78, 5.1, 48.43], [2.3, 3.08, 47.57], [0.29, 3.48, 46.7], [1.06, 2.27, 45.75], [1.53, 4.29, 45.07], [1.06, 2.27, 43.42], [1.54, 4.29, 42.75], [2.3, 3.08, 41.8], [0.29, 3.48, 40.93], [2.3, 3.09, 40.08], [1.54, 4.3, 39.2], [3.54, 3.9, 38.36], [1.54, 4.29, 37.46], [2.3, 3.08, 36.5], [2.79, 5.12, 35.91], [5.74, 8.73, 52.56], [5.83, 0.25, 52.03], [4.5, 7.93, 51.05], [4.97, 9.95, 50.13], [4.5, 7.93, 49.31], [5.84, 0.25, 48.43], [5.74, 8.74, 47.57], [3.73, 9.14, 46.7], [4.5, 7.93, 45.75], [4.97, 9.95, 45.07], [4.5, 7.93, 43.42], [4.97, 9.95, 42.75], [5.74, 8.74, 41.8], [3.73, 9.14, 40.93], [5.74, 8.73, 40.08], [4.98, 9.94, 39.22], [6.98, 9.53, 38.36], [4.98, 9.93, 37.51], [5.73, 8.74, 36.55], [5.76, 0.26, 35.91], [3.25, 7.12, 52.56], [3.73, 9.14, 52.03], [2.01, 6.31, 51.05], [2.49, 8.33, 50.13], [2.01, 6.31, 49.31], [3.73, 9.14, 48.43], [3.25, 7.12, 47.57], [1.25, 7.52, 46.7], [2.01, 6.31, 45.75], [2.49, 8.33, 45.07], [2.01, 6.31, 43.42], [2.49, 8.33, 42.75], [3.26, 7.12, 41.8], [1.25, 7.52, 40.93], [3.25, 7.12, 40.07], [2.49, 8.33, 39.19], [4.5, 7.92, 38.36], [2.5, 8.34, 37.44], [3.28, 7.14, 36.47], [3.75, 9.2, 35.9], [0.77, 5.5, 52.56], [1.25, 7.52, 52.03], [10.04, 4.69, 51.05], [10.52, 6.72, 50.13], [10.04, 4.7, 49.31], [1.25, 7.52, 48.43], [0.77, 5.5, 47.57], [9.28, 5.91, 46.7], [10.04, 4.69, 45.75], [10.52, 6.72, 45.07], [10.04, 4.7, 43.42], [10.52, 6.71, 42.75], [0.77, 5.5, 41.8], [9.28, 5.91, 40.93], [0.77, 5.51, 40.07], [10.52, 6.72, 39.19], [2.02, 6.32, 38.35], [10.51, 6.73, 37.45], [0.77, 5.51, 36.49], [1.26, 7.51, 35.93], [8.8, 3.89, 52.56], [9.27, 5.9, 52.03], [7.55, 3.08, 51.05], [8.03, 5.1, 50.13], [7.56, 3.08, 49.31], [9.28, 5.91, 48.43], [8.8, 3.89, 47.57], [6.79, 4.29, 46.7], [7.56, 3.08, 45.75], [8.03, 5.1, 45.07], [7.56, 3.08, 43.42], [8.03, 5.1, 42.75], [8.8, 3.89, 41.8], [6.79, 4.29, 40.93], [8.8, 3.88, 40.07], [8.04, 5.1, 39.21], [10.04, 4.69, 38.36], [8.05, 5.09, 37.48], [8.81, 3.88, 36.51], [9.27, 5.89, 35.94], [6.31, 2.27, 52.56], [6.79, 4.29, 52.03], [5.07, 1.46, 51.05], [5.55, 3.48, 50.13], [5.07, 1.46, 49.31], [6.79, 4.29, 48.43], [6.31, 2.27, 47.57], [4.31, 2.67, 46.7], [5.07, 1.46, 45.75], [5.55, 3.48, 45.07], [5.07, 1.46, 43.42], [5.55, 3.48, 42.75], [6.31, 2.27, 41.8], [4.31, 2.68, 40.93], [6.32, 2.27, 40.08], [5.55, 3.48, 39.2], [7.55, 3.07, 38.36], [5.53, 3.47, 37.47], [6.29, 2.25, 36.52], [6.79, 4.28, 35.96], [3.83, 0.65, 52.56], [4.3, 2.67, 52.03], [2.97, 10.35, 51.05], [3.07, 1.87, 50.13], [2.97, 10.35, 49.31], [4.31, 2.68, 48.43], [3.83, 0.66, 47.57], [1.82, 1.06, 46.7], [2.97, 10.35, 45.75], [3.06, 1.87, 45.07], [2.97, 10.35, 43.42], [3.07, 1.87, 42.75], [3.83, 0.65, 41.8], [1.82, 1.06, 40.93], [3.83, 0.66, 40.08], [3.06, 1.88, 39.22], [5.07, 1.46, 38.38], [3.06, 1.9, 37.5], [3.83, 0.66, 36.7], [4.29, 2.63, 35.89], [1.72, 9.54, 52.56], [1.82, 1.06, 52.03], [0.48, 8.73, 51.05], [0.58, 0.25, 50.13], [0.48, 8.74, 49.31], [1.82, 1.06, 48.43], [1.73, 9.54, 47.57], [10.23, 9.95, 46.7], [0.48, 8.73, 45.75], [0.58, 0.25, 45.07], [0.48, 8.74, 43.42], [0.58, 0.25, 42.75], [1.73, 9.54, 41.8], [10.23, 9.95, 40.93], [1.72, 9.54, 40.07], [0.58, 0.25, 39.18], [2.97, 10.36, 38.37], [0.58, 0.26, 37.44], [1.72, 9.54, 36.46], [1.89, 1.05, 35.91], [9.75, 7.93, 52.56], [10.23, 9.94, 52.03], [8.51, 7.12, 51.05], [8.99, 9.14, 50.13], [8.51, 7.12, 49.31], [10.23, 9.95, 48.43], [9.75, 7.93, 47.57], [7.75, 8.33, 46.7], [8.51, 7.12, 45.75], [8.99, 9.14, 45.07], [8.51, 7.12, 43.42], [8.99, 9.14, 42.75], [9.75, 7.93, 41.8], [7.75, 8.33, 40.93], [9.75, 7.93, 40.07], [8.99, 9.14, 39.18], [0.49, 8.74, 38.36], [8.97, 9.14, 37.43], [9.74, 7.92, 36.43], [10.22, 9.95, 35.93], [7.27, 6.31, 52.56], [7.74, 8.33, 52.03], [6.03, 5.5, 51.05], [6.5, 7.52, 50.13], [6.03, 5.5, 49.31], [7.75, 8.33, 48.43], [7.27, 6.31, 47.57], [5.26, 6.72, 46.7], [6.03, 5.5, 45.75], [6.5, 7.52, 45.07], [6.03, 5.5, 43.42], [6.5, 7.52, 42.75], [7.27, 6.31, 41.8], [5.26, 6.72, 40.93], [7.27, 6.31, 40.08], [6.5, 7.52, 39.2], [8.51, 7.12, 38.36], [6.5, 7.52, 37.47], [7.28, 6.29, 36.54], [7.71, 8.3, 35.88], [10.33, 1.46, 52.56], [0.29, 3.48, 52.03], [9.08, 0.65, 51.05], [9.56, 2.68, 50.13], [9.09, 0.65, 49.31], [0.29, 3.48, 48.43], [10.33, 1.46, 47.57], [8.32, 1.87, 46.7], [9.08, 0.65, 45.75], [9.56, 2.67, 45.07], [9.09, 0.65, 43.42], [9.56, 2.67, 42.75], [10.33, 1.46, 41.8], [8.32, 1.87, 40.93], [10.33, 1.46, 40.07], [9.56, 2.67, 39.19], [1.06, 2.28, 38.36], [9.57, 2.66, 37.45], [10.35, 1.46, 36.42], [0.3, 3.5, 35.93], [8.22, 10.35, 52.56], [8.32, 1.86, 52.03], [6.98, 9.54, 51.05], [7.08, 1.06, 50.13], [6.98, 9.54, 49.31], [8.32, 1.87, 48.43], [8.22, 10.35, 47.57], [5.84, 0.25, 46.7], [6.98, 9.54, 45.75], [7.08, 1.06, 45.07], [6.98, 9.54, 43.42], [7.08, 1.06, 42.75], [8.22, 10.35, 41.8], [5.84, 0.25, 40.93], [8.23, 10.35, 40.07], [7.08, 1.05, 39.19], [9.08, 0.65, 38.36], [7.08, 1.04, 37.45], [8.19, 10.34, 36.42], [8.31, 1.88, 35.91]], "relaxed_positions_A": [[1.86, 9.15, 7.92], [9.62, 6.6, 8.11], [0.45, 2.34, 8.25], [8.55, 10.26, 8.24], [10.33, 8.82, 9.91], [1.57, 0.48, 10.01], [9.44, 1.11, 10.35], [1.39, 6.82, 11.1], [4.07, 9.45, 11.01], [8.09, 7.81, 11.26], [2.85, 2.67, 11.21], [9.53, 3.7, 11.45], [6.85, 1.13, 11.48], [1.44, 9.4, 12.19], [0.56, 1.66, 12.61], [9.22, 9.99, 12.6], [4.08, 6.67, 14.22], [10.53, 8.2, 14.3], [2.31, 0.28, 14.3], [1.29, 4.11, 14.42], [6.74, 9.36, 14.42], [5.09, 2.95, 14.55], [7.76, 5.53, 14.55], [9.14, 1.42, 14.63], [6.01, 6.9, 16.25], [3.78, 4.75, 16.25], [6.51, 4.15, 16.65], [4.47, 8.95, 17.4], [1.78, 6.36, 17.4], [8.25, 7.95, 17.57], [2.65, 2.55, 17.57], [6.42, 1.55, 17.75], [9.11, 4.14, 17.75], [4.38, 6.36, 18.49], [4.88, 3.61, 18.9], [7.11, 5.76, 18.9], [1.75, 9.08, 20.52], [5.81, 7.55, 20.6], [3.13, 4.98, 20.6], [9.6, 6.4, 20.72], [4.15, 1.14, 20.72], [0.36, 2.3, 20.84], [8.58, 10.23, 20.84], [6.82, 3.83, 20.92], [10.33, 8.86, 22.55], [1.66, 0.51, 22.55], [9.45, 1.1, 22.95], [1.36, 6.81, 23.7], [4.04, 9.39, 23.7], [8.09, 7.8, 23.87], [2.8, 2.7, 23.87], [9.53, 3.7, 24.05], [6.85, 1.11, 24.05], [1.44, 9.4, 24.79], [0.57, 1.64, 25.2], [9.23, 10.0, 25.2], [4.08, 6.67, 26.82], [10.53, 8.2, 26.9], [2.31, 0.28, 26.9], [1.29, 4.11, 27.02], [6.74, 9.36, 27.02], [5.09, 2.95, 27.14], [7.76, 5.53, 27.14], [9.14, 1.42, 27.22], [6.02, 6.93, 28.83], [3.7, 4.72, 28.8], [6.48, 4.15, 29.23], [4.49, 8.97, 30.14], [1.7, 6.36, 29.98], [8.3, 7.95, 30.31], [2.63, 2.46, 30.22], [6.41, 1.51, 30.36], [9.11, 4.16, 30.39], [4.42, 6.21, 30.86], [4.88, 3.62, 31.42], [7.02, 5.72, 31.42], [6.19, 7.59, 33.46], [2.95, 4.83, 33.19], [3.91, 0.78, 33.78], [6.96, 3.62, 33.39], [4.79, 4.7, 52.6], [5.26, 6.72, 52.07], [3.55, 3.9, 51.09], [4.02, 5.92, 50.17], [3.55, 3.9, 49.35], [5.27, 6.73, 48.47], [4.79, 4.71, 47.61], [2.78, 5.11, 46.74], [3.55, 3.9, 45.79], [4.02, 5.92, 45.12], [3.55, 3.9, 43.47], [4.02, 5.92, 42.79], [4.79, 4.71, 41.84], [2.78, 5.11, 40.97], [4.79, 4.71, 40.11], [4.02, 5.92, 39.22], [6.03, 5.51, 38.37], [4.02, 5.92, 37.47], [4.79, 4.7, 36.53], [5.29, 6.73, 35.91], [2.3, 3.09, 52.6], [2.78, 5.11, 52.07], [1.06, 2.28, 51.09], [1.54, 4.3, 50.17], [1.06, 2.28, 49.35], [2.78, 5.11, 48.47], [2.3, 3.09, 47.61], [0.3, 3.49, 46.74], [1.06, 2.28, 45.79], [1.54, 4.3, 45.12], [1.06, 2.28, 43.47], [1.54, 4.3, 42.79], [2.31, 3.09, 41.84], [0.3, 3.49, 40.97], [2.3, 3.09, 40.11], [1.54, 4.31, 39.22], [3.54, 3.91, 38.37], [1.54, 4.31, 37.47], [2.3, 3.09, 36.53], [2.8, 5.12, 35.9], [5.74, 8.74, 52.6], [5.84, 0.26, 52.07], [4.5, 7.94, 51.09], [4.98, 9.96, 50.17], [4.5, 7.94, 49.35], [5.84, 0.26, 48.47], [5.74, 8.75, 47.61], [3.74, 9.15, 46.74], [4.5, 7.94, 45.79], [4.98, 9.96, 45.12], [4.5, 7.94, 43.47], [4.98, 9.96, 42.79], [5.74, 8.75, 41.84], [3.74, 9.15, 40.97], [5.75, 8.74, 40.11], [4.98, 9.95, 39.24], [6.99, 9.55, 38.37], [4.99, 9.94, 37.51], [5.74, 8.76, 36.55], [5.78, 0.28, 35.92], [3.26, 7.13, 52.6], [3.73, 9.15, 52.07], [2.02, 6.32, 51.09], [2.5, 8.34, 50.17], [2.02, 6.32, 49.35], [3.74, 9.15, 48.47], [3.26, 7.13, 47.61], [1.25, 7.53, 46.74], [2.02, 6.32, 45.79], [2.49, 8.34, 45.12], [2.02, 6.32, 43.47], [2.49, 8.34, 42.79], [3.26, 7.13, 41.84], [1.25, 7.53, 40.97], [3.26, 7.13, 40.11], [2.49, 8.34, 39.22], [4.5, 7.93, 38.37], [2.5, 8.35, 37.46], [3.28, 7.15, 36.51], [3.75, 9.21, 35.91], [0.77, 5.51, 52.6], [1.25, 7.53, 52.07], [10.04, 4.71, 51.09], [10.52, 6.73, 50.17], [10.04, 4.71, 49.35], [1.25, 7.53, 48.47], [0.78, 5.51, 47.61], [9.28, 5.92, 46.74], [10.04, 4.7, 45.79], [10.52, 6.73, 45.12], [10.05, 4.71, 43.47], [10.52, 6.73, 42.79], [0.78, 5.51, 41.84], [9.28, 5.92, 40.97], [0.78, 5.52, 40.11], [10.52, 6.73, 39.22], [2.02, 6.33, 38.37], [10.52, 6.73, 37.47], [0.78, 5.52, 36.51], [1.25, 7.54, 35.93], [8.8, 3.9, 52.6], [9.28, 5.91, 52.07], [7.56, 3.09, 51.09], [8.04, 5.11, 50.17], [7.56, 3.09, 49.35], [9.28, 5.92, 48.47], [8.8, 3.9, 47.61], [6.8, 4.3, 46.74], [7.56, 3.09, 45.79], [8.04, 5.11, 45.12], [7.56, 3.09, 43.47], [8.04, 5.11, 42.79], [8.8, 3.9, 41.84], [6.8, 4.3, 40.97], [8.81, 3.9, 40.11], [8.04, 5.11, 39.22], [10.05, 4.7, 38.37], [8.05, 5.1, 37.48], [8.82, 3.9, 36.52], [9.29, 5.92, 35.94], [6.32, 2.28, 52.6], [6.79, 4.3, 52.07], [5.08, 1.47, 51.09], [5.55, 3.49, 50.17], [5.08, 1.47, 49.35], [6.8, 4.3, 48.47], [6.32, 2.28, 47.61], [4.31, 2.69, 46.74], [5.08, 1.47, 45.79], [5.55, 3.49, 45.12], [5.08, 1.47, 43.47], [5.55, 3.49, 42.79], [6.32, 2.28, 41.84], [4.31, 2.69, 40.97], [6.32, 2.28, 40.11], [5.55, 3.49, 39.23], [7.56, 3.08, 38.37], [5.55, 3.49, 37.48], [6.3, 2.27, 36.55], [6.8, 4.29, 35.95], [3.83, 0.66, 52.6], [4.31, 2.68, 52.07], [2.97, 10.36, 51.09], [3.07, 1.88, 50.17], [2.97, 10.36, 49.35], [4.31, 2.69, 48.47], [3.83, 0.67, 47.61], [1.83, 1.07, 46.74], [2.97, 10.36, 45.79], [3.07, 1.88, 45.12], [2.97, 10.36, 43.47], [3.07, 1.88, 42.79], [3.83, 0.67, 41.84], [1.83, 1.07, 40.97], [3.83, 0.67, 40.11], [3.07, 1.88, 39.23], [5.08, 1.48, 38.39], [3.06, 1.9, 37.5], [3.83, 0.67, 36.69], [4.3, 2.65, 35.91], [1.73, 9.55, 52.6], [1.83, 1.07, 52.07], [0.49, 8.75, 51.09], [0.59, 0.26, 50.17], [0.49, 8.75, 49.35], [1.83, 1.07, 48.47], [1.73, 9.55, 47.61], [10.24, 9.96, 46.74], [0.49, 8.75, 45.79], [0.58, 0.26, 45.12], [0.49, 8.75, 43.47], [0.59, 0.26, 42.79], [1.73, 9.55, 41.84], [10.24, 9.96, 40.97], [1.72, 9.55, 40.11], [0.58, 0.26, 39.21], [2.96, 10.36, 38.38], [0.58, 0.26, 37.45], [1.73, 9.56, 36.51], [1.88, 1.06, 35.9], [9.75, 7.94, 52.6], [10.23, 9.95, 52.07], [8.51, 7.13, 51.09], [8.99, 9.15, 50.17], [8.52, 7.13, 49.35], [10.23, 9.96, 48.47], [9.76, 7.94, 47.61], [7.75, 8.34, 46.74], [8.51, 7.13, 45.79], [8.99, 9.15, 45.12], [8.52, 7.13, 43.47], [8.99, 9.15, 42.79], [9.76, 7.94, 41.84], [7.75, 8.34, 40.97], [9.76, 7.94, 40.11], [8.99, 9.15, 39.21], [0.49, 8.75, 38.37], [8.99, 9.15, 37.45], [9.75, 7.94, 36.5], [10.23, 9.95, 35.92], [7.27, 6.32, 52.6], [7.75, 8.34, 52.07], [6.03, 5.51, 51.09], [6.51, 7.53, 50.17], [6.03, 5.51, 49.35], [7.75, 8.34, 48.47], [7.27, 6.32, 47.61], [5.27, 6.73, 46.74], [6.03, 5.51, 45.79], [6.51, 7.53, 45.12], [6.03, 5.51, 43.47], [6.51, 7.53, 42.79], [7.27, 6.32, 41.84], [5.27, 6.73, 40.97], [7.28, 6.32, 40.11], [6.51, 7.53, 39.22], [8.52, 7.13, 38.36], [6.51, 7.53, 37.47], [7.28, 6.31, 36.54], [7.73, 8.33, 35.88], [10.33, 1.47, 52.6], [0.3, 3.49, 52.07], [9.09, 0.66, 51.09], [9.57, 2.69, 50.17], [9.09, 0.67, 49.35], [0.3, 3.49, 48.47], [10.33, 1.47, 47.61], [8.33, 1.88, 46.74], [9.09, 0.66, 45.79], [9.57, 2.69, 45.12], [9.09, 0.67, 43.47], [9.57, 2.69, 42.79], [10.33, 1.47, 41.84], [8.33, 1.88, 40.97], [10.33, 1.47, 40.11], [9.57, 2.68, 39.21], [1.06, 2.29, 38.37], [9.57, 2.67, 37.46], [10.35, 1.47, 36.48], [0.3, 3.5, 35.94], [8.23, 10.36, 52.6], [8.32, 1.87, 52.07], [6.98, 9.55, 51.09], [7.08, 1.07, 50.17], [6.99, 9.55, 49.35], [8.33, 1.88, 48.47], [8.23, 10.36, 47.61], [5.84, 0.26, 46.74], [6.98, 9.55, 45.79], [7.08, 1.07, 45.12], [6.99, 9.55, 43.47], [7.08, 1.07, 42.79], [8.23, 10.36, 41.84], [5.84, 0.26, 40.97], [8.23, 10.36, 40.11], [7.09, 1.07, 39.22], [9.09, 0.66, 38.36], [7.09, 1.06, 37.46], [8.2, 10.35, 36.49], [8.32, 1.89, 35.92]], "largest_force_eV_per_A": 0.041}, "notes_on_the_results": {"warnings": ["Ta₃I₇'s bare levels, and so the dipole, are those of its partly filled plane, and may be far from a real surface's. So may the line-up, where the crystals hardly bond."]}, "run_times": ["structure search with the learned potential PET-MAD and D3 (340 atoms): 616 s on 16 vCPUs (AMD EPYC).", "r²SCAN+rVV10 potentials and edges of a bulk crystal in our DFT code (40 atoms): 30 s on 16 vCPUs (Intel Xeon).", "HSE06 band edges of a bulk crystal in our DFT code (40 atoms): 36 s on 60 vCPUs (AMD EPYC).", "r²SCAN+rVV10 relaxation of a slab in our DFT code, 3 runs (80 to 340 atoms): 151 to 1,845 s each on 16 vCPUs (AMD EPYC, Intel Xeon).", "r²SCAN+rVV10 single point of a slab in our DFT code, 3 runs (80 to 340 atoms): 81 to 649 s each on 16 vCPUs (AMD EPYC)."]}